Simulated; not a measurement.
{"series": "Wet etching by water, helped by NH₃, with 3 further water molecules: Si–GeH₃, with H or OH on the centre", "what_changes": "the number of OH groups on the centre", "about": "These values are gathered from the members' own records, and the series may have further members that aren't given here. A pair of members is compared in the methods that have both. The methods disagree on it if two put it in opposite orders, each by more than any stated margin, and it's otherwise too close to tell if one is within that margin. Signs are counted likewise. A percentage is null where the mean size is within the margin. Agreement between methods doesn't show that they're right.", "quantities": [{"quantity": "the free-energy barrier at 25 °C, in kJ/mol, as the largest rise from the separate reactants, their complex or an intermediate", "methods_and_checks": ["Each cluster is a free molecule, whose name gives the bond that breaks after a dash, or as atoms 1 and 2 of its SMILES, and one step's rate isn't a film's etch rate. The functionals' values are def2-TZVPD single points by PySCF 2.15.1, in SMD water unless another continuum is named, on B3LYP-D4's structures, which a learned potential proposed, and with B3LYP-D4's vibrations. Any CCSD(T) is Psi4 1.11's DLPNO, with MP2's correction to the basis limit and ωB97M-V's solvation. The separate reactants are the cluster alone, and the etchant with its waters, each at 1 mol/L but for water, which is pure. Every method's barrier is along the path whose top is the lowest found by ωB97M-V, though it may start from a minimum beside that path, and every method's highest free energy is on that same path, which needn't be the lowest by the other methods. These calculations missed their check against measurements. ωB97M-V's barriers are 13 kJ/mol (17%) off on average for molecules in water, and order 49 of 53 clearly different pairs rightly, but its differences are about as far off as the measured ones are large. Against films' etch rates it's 27 kJ/mol (30%) off for Si, Ge and their compounds, and 44 (54%) too low for metals' oxides. It orders only 24 of 35 clear pairs of films rightly, and wrongly makes nitride faster than silica in dilute HF, and Ge slower than Si in H₂O₂.", "Water's own path also runs in such a bath, so a barrier above water's doesn't mean that this etchant slows the step."], "members": [{"member": "SiH₃–GeH₃", "note": "Direct.", "ωB97M-V": 71.7, "PBE0-D3(BJ)": 66.0, "r²SCAN-D4": 64.2, "LC-ωPBE-D3(BJ)": 74.4, "ωB97M-V in C-PCM": 72.3}, {"member": "SiH₂(OH)–GeH₃", "note": "Associative.", "ωB97M-V": 49.0, "PBE0-D3(BJ)": 44.1}, {"member": "SiH(OH)₂–GeH₃", "note": "Associative.", "ωB97M-V": 52.9, "PBE0-D3(BJ)": 48.9, "r²SCAN-D4": 44.0, "LC-ωPBE-D3(BJ)": 51.5, "ωB97M-V in C-PCM": 52.4}, {"member": "Si(OH)₃–GeH₃", "note": "Associative.", "ωB97M-V": 58.2, "PBE0-D3(BJ)": 61.7, "LC-ωPBE-D3(BJ)": 62.3, "ωB97M-V in C-PCM": 58.5}]}, {"quantity": "the path's highest free energy above the separate reactants at 25 °C, in kJ/mol", "methods_and_checks": ["Each cluster is a free molecule, whose name gives the bond that breaks after a dash, or as atoms 1 and 2 of its SMILES, and one step's rate isn't a film's etch rate. The functionals' values are def2-TZVPD single points by PySCF 2.15.1, in SMD water unless another continuum is named, on B3LYP-D4's structures, which a learned potential proposed, and with B3LYP-D4's vibrations. Any CCSD(T) is Psi4 1.11's DLPNO, with MP2's correction to the basis limit and ωB97M-V's solvation. The separate reactants are the cluster alone, and the etchant with its waters, each at 1 mol/L but for water, which is pure. Every method's barrier is along the path whose top is the lowest found by ωB97M-V, though it may start from a minimum beside that path, and every method's highest free energy is on that same path, which needn't be the lowest by the other methods. These calculations missed their check against measurements. ωB97M-V's barriers are 13 kJ/mol (17%) off on average for molecules in water, and order 49 of 53 clearly different pairs rightly, but its differences are about as far off as the measured ones are large. Against films' etch rates it's 27 kJ/mol (30%) off for Si, Ge and their compounds, and 44 (54%) too low for metals' oxides. It orders only 24 of 35 clear pairs of films rightly, and wrongly makes nitride faster than silica in dilute HF, and Ge slower than Si in H₂O₂.", "Water's own path also runs in such a bath, so a barrier above water's doesn't mean that this etchant slows the step."], "members": [{"member": "SiH₃–GeH₃", "ωB97M-V": 71.7, "PBE0-D3(BJ)": 66.0, "r²SCAN-D4": 64.2, "LC-ωPBE-D3(BJ)": 74.4, "ωB97M-V in C-PCM": 72.3}, {"member": "SiH₂(OH)–GeH₃", "ωB97M-V": 49.0, "PBE0-D3(BJ)": 44.1}, {"member": "SiH(OH)₂–GeH₃", "ωB97M-V": 52.9, "PBE0-D3(BJ)": 48.9, "r²SCAN-D4": 44.0, "LC-ωPBE-D3(BJ)": 51.5, "ωB97M-V in C-PCM": 52.4}, {"member": "Si(OH)₃–GeH₃", "ωB97M-V": 58.2, "PBE0-D3(BJ)": 61.7, "LC-ωPBE-D3(BJ)": 62.3, "ωB97M-V in C-PCM": 58.5}]}]}